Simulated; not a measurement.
{"material": "Pm-3m SrHg(110) on R-3m BaSiF₆(11-20)", "family": "metals on semiconductors and insulators", "design": {"substrate": "BaSiF6", "film": "SrHg", "fit": 1}, "method": "One abrupt interface between two stoichiometric slabs in vacuum, at 0 K, with the film strained to the substrate. Indices are on the axes of each space group's standard setting. Each crystal was relaxed beforehand in r²SCAN+rVV10 in VASP. The learned potential PET-MAD ranked its faces and endings, and with D3 chose the arrangement, and but for magnetic metals and some other magnets set the film's thinning and inner displacements and each slab's far face, which DFT holds as they are. r²SCAN+rVV10 in our DFT code (PAW, 480 eV, dipole correction) relaxed up to 6 Å on each side of the interface, and the same atoms of each slab alone, for up to three pairs of endings. The values are those of the pair with the highest work of separation less the cost of its two cuts, which is the potential's less what the bare slabs gain in DFT. Band edges are those of the unstrained bulk crystals in HSE06, plus any spin–orbit shift from r²SCAN in VASP, lined up by the atoms' potentials in each slab's middle, and followed to the interface along any field there.", "check_against_measurements": {"summary": "The barriers were compared with published measurements on 249 pairs, whatever face was measured and with a pair's two barriers related by its measured gap, and were 0.45 eV off for electrons and 0.53 for holes (root mean square), with the largest misses on wide gaps. Their differences between two substrates under one metal beat predicting none, though for electrons only narrowly without the gaps of over 5 eV, but those between two metals on one substrate didn't: they were 0.44 eV off against 0.38, though 70% of those measured at 0.2 eV or more had the right sign. The works were compared with those of 62 pairs, mostly from liquid drops on ceramics or glass and then raised by 28% (the median by which the solid metals' calculated surface energies exceed their liquids' measured surface tensions), and were 0.76 J/m² too high on average, most of all on nitrides, SiC and diamond, and their differences were worse than predicting none (1.04 against 0.54 J/m²). The dipole is unchecked. Where two metals' barriers were calculated to differ by 0.65 eV or more, the measured difference was typically a third of that, so a ranking of metals is the calculation's, and may not hold in real contacts. The 25 electron barriers that were calculated at 0.6 eV or less, with 1.5 eV or more for holes, were 0.5 eV too low on average. About a fifth of the library was added after this comparison: most of its magnets, ordered alloys and semimetals, every crystal of over 24 atoms, and those with Pr, Nd or a noble gas. Eleven electron barriers with those metals, seven of them Cr's, were then 0.77 eV off, or 0.43 without Cr on BN, which was 2.2 eV too low. Three more were stopped unfinished.", "properties": {"electron barrier": {"bar": "missed, with an error in a change of substrate of 0.63 eV, against a bar of 0.40 and 1.31 for predicting no change", "least_change_taken_as_resolved": "0.65 eV"}, "hole barrier": {"bar": "missed, with an error in a change of substrate of 0.80 eV, against a bar of 0.40 and 1.71 for predicting no change", "least_change_taken_as_resolved": "0.8 eV"}}, "failed": {"a barrier's change between two metals on one substrate": "an error of 0.44 eV, against a bar of 0.40 and 0.38 for predicting no change", "work of separation": "an error in a change of 1.04 J/m², against a bar of 0.45 and 0.54 for predicting no change"}}, "known_limit": "Against measurements of liquid metals on crystals with a gap, this method's works of separation did worse than predicting no change. They are those of ideal, clean faces, and can be many times the measured ones, above all on diamond, SiC and nitrides.", "warnings": ["Nothing tests how far the two crystals would react in time, or whether this interface could be grown. Other faces, endings or oxygen contents can give very different values."], "substrate": {"formula": "BaSiF6", "space_group": "R-3m", "lattice_lengths_A": [7.131, 7.131, 6.939], "face": "(11-20)", "cells_in_the_ending": 1, "outer_planes_before_relaxing": "F₂, BaSiF₂ at 1.2 Å, F₂ at 2.4 Å", "on_the_relaxed_bare_face": "each element's outermost atom lies at a depth of 0.0 Å for F, 1.1 Å for Si and 1.3 Å for Ba", "hse06_gap_eV": 10.32, "r2scan_rvv10_gap_without_spin_orbit_coupling_eV": 8.84, "spin_orbit_coupling_included": true, "bare_ionisation_energy_eV": 10.45, "bare_electron_affinity_eV": 0.14}, "film": {"formula": "SrHg", "space_group": "Pm-3m", "lattice_lengths_A": [3.949, 3.949, 3.949], "face": "(110)", "cells_in_the_ending": 1, "outer_planes_before_relaxing": "SrHg, SrHg at 2.8 Å", "on_the_relaxed_bare_face": "each element's outermost atom lies at a depth of 0.0 Å for Sr and 0.2 Å for Hg", "note": "The lattice lengths are the unstrained crystal's, and the bare levels the strained film's.", "bare_work_function_eV": 2.85}, "fit": "5 cells of SrHg(110) on 4 of BaSiF₆(11-20), with [1-11] along [0001], in 114.3 Å² and 242 atoms; the film is strained by +2.2% and +1.5% in the plane and −0.9% along its normal", "values": {"electron_barrier_eV": 2.36, "hole_barrier_eV": 7.95, "work_of_separation_J_per_m2": 0.45, "shortest_distance_across_A": 2.6, "interface_dipole_eV": 0.35}, "standard_errors": {}, "definitions": {"electron_barrier_eV": "The substrate's conduction edge less the Fermi level.", "hole_barrier_eV": "The Fermi level less the substrate's valence edge.", "work_of_separation_J_per_m2": "The energy to part the interface into two relaxed slabs, with the film still strained.", "shortest_distance_across_A": "The shortest distance between an atom of the substrate and one of the film.", "interface_dipole_eV": "How far joining raises the film's levels against the substrate's, from where a common vacuum level puts them."}, "search": ["the learned potential PET-MAD, with D3's dispersion, relaxed 32 placings, and has a work of separation of 0.77 J/m² for this one", "BaSiF₆ ends, before relaxing and in one cell of its face, in F₂, BaSiF₂ at 1.2 Å, F₂ at 2.4 Å", "SrHg ends, before relaxing and in one cell of its face, in SrHg, SrHg at 2.8 Å"], "other_endings": [], "bonding": "shortest distance across 2.60 Å (Sr–F, the film's atom first); contacts within 1.17 times their covalent radii and 0.7 Å of both atoms' shortest: Sr–F 5.3 per nm² at 2.60–2.81 Å, Hg–Ba 0.9 per nm² at 3.67 Å", "structure": {"cell_A": [[3.398, 6.049, 0.0], [-15.491, 6.049, 0.0], [0.0, 0.0, 48.0]], "symbols": "F F Ba Si F F F F F F Ba Si F F F F F F Ba Si F F F F F F Ba Si F F F F F F Ba Si F F F F F F Ba Si F F F F F F Ba Si F F F F F F Ba Si F F F F F F Ba Si F F F F F F Ba Si F F F F F F Ba Si F F F F F F Ba Si F F F F F F Ba Si F F F F F F Ba Si F F F F F F Ba Si F F F F F F Ba Si F F F F F F Ba Si F F F F F F Ba Si F F F F F F Ba Si F F F F F F Ba Si F F F F F F Ba Si F F F F F F Ba Si F F F F F F Ba Si F F F F F F Ba Si F F F F Sr Hg Sr Hg Sr Hg Sr Hg Sr Hg Sr Hg Sr Hg Sr Hg Sr Hg Sr Hg Sr Hg Sr Hg Sr Hg Sr Hg Sr Hg Sr Hg Sr Hg Sr Hg Sr Hg Sr Hg Sr Hg Sr Hg Sr Hg Sr Hg Sr Hg", "substrate_atoms": 192, "positions_from_the_learned_potential_A": [[-7.36, 6.67, 7.11], [-10.78, 11.47, 7.12], [-6.71, 9.07, 8.39], [-13.13, 6.05, 8.24], [-8.94, 10.57, 8.27], [-9.19, 7.57, 8.27], [-10.78, 11.53, 9.48], [-7.35, 6.62, 9.48], [-7.99, 9.61, 10.74], [-10.15, 8.54, 10.74], [-10.77, 6.05, 11.88], [-9.07, 9.07, 11.93], [-8.37, 7.54, 11.92], [-9.77, 10.61, 11.92], [-10.16, 8.54, 13.11], [-7.98, 9.61, 13.11], [-7.32, 6.58, 14.3], [-10.82, 11.56, 14.3], [-6.71, 9.07, 15.49], [-13.13, 6.05, 15.49], [-9.03, 10.56, 15.49], [-9.11, 7.59, 15.49], [-10.82, 11.56, 16.68], [-7.32, 6.58, 16.68], [-7.98, 9.61, 17.87], [-10.16, 8.54, 17.87], [-10.77, 6.05, 19.06], [-9.07, 9.07, 19.06], [-8.36, 7.53, 19.06], [-9.78, 10.62, 19.06], [-10.16, 8.54, 20.24], [-7.98, 9.61, 20.24], [-7.32, 6.58, 21.44], [-10.82, 11.56, 21.44], [-6.71, 9.09, 22.48], [-13.13, 6.04, 22.61], [-9.01, 10.56, 22.64], [-9.12, 7.58, 22.65], [-10.82, 11.51, 23.82], [-7.32, 6.63, 23.82], [-7.98, 9.62, 25.07], [-10.17, 8.55, 25.08], [-10.76, 6.05, 26.08], [-9.07, 9.08, 26.23], [-8.33, 7.55, 26.26], [-9.81, 10.61, 26.29], [-10.11, 8.52, 27.46], [-8.01, 9.63, 27.45], [-2.64, 6.67, 7.11], [-9.46, 5.42, 7.12], [-5.38, 3.02, 8.39], [-8.41, 6.05, 8.24], [-7.62, 4.52, 8.27], [-4.47, 7.57, 8.27], [-9.45, 5.48, 9.48], [-2.63, 6.62, 9.48], [-6.66, 3.56, 10.74], [-5.43, 8.54, 10.74], [-6.05, 6.05, 11.88], [-4.35, 9.07, 11.93], [-3.64, 7.54, 11.92], [-8.45, 4.56, 11.92], [-5.43, 8.54, 13.11], [-6.66, 3.56, 13.11], [-2.6, 6.58, 14.3], [-9.49, 5.51, 14.3], [-5.38, 3.02, 15.49], [-8.41, 6.05, 15.49], [-7.7, 4.51, 15.49], [-4.39, 7.59, 15.49], [-9.49, 5.51, 16.68], [-2.6, 6.58, 16.68], [-6.66, 3.56, 17.87], [-5.43, 8.54, 17.87], [-6.05, 6.05, 19.06], [-4.35, 9.07, 19.06], [-3.64, 7.53, 19.06], [-8.45, 4.57, 19.06], [-5.43, 8.54, 20.24], [-6.66, 3.56, 20.24], [-2.6, 6.58, 21.44], [-9.49, 5.51, 21.44], [-5.38, 3.04, 22.5], [-8.4, 6.06, 22.61], [-7.68, 4.53, 22.68], [-4.41, 7.59, 22.63], [-9.47, 5.51, 23.84], [-2.63, 6.64, 23.82], [-6.43, 3.78, 25.41], [-5.16, 8.8, 25.08], [-5.89, 6.31, 26.02], [-7.63, 3.22, 26.42], [-3.48, 7.72, 26.49], [-8.3, 4.79, 26.48], [-5.44, 8.69, 27.41], [-6.69, 3.7, 27.82], [-12.08, 6.67, 7.11], [-0.02, 5.42, 7.12], [-11.43, 9.07, 8.39], [1.04, 6.05, 8.24], [1.83, 4.52, 8.27], [-13.92, 7.57, 8.27], [-0.01, 5.48, 9.48], [-12.08, 6.62, 9.48], [-12.71, 9.61, 10.74], [0.62, 2.49, 10.74], [-12.09, 12.1, 11.88], [-13.79, 9.07, 11.93], [-13.09, 7.54, 11.92], [1.0, 4.56, 11.92], [0.61, 2.49, 13.11], [-12.7, 9.61, 13.11], [-12.04, 6.58, 14.3], [-0.05, 5.51, 14.3], [-11.43, 9.07, 15.49], [1.04, 6.05, 15.49], [1.74, 4.51, 15.49], [-13.84, 7.59, 15.49], [-0.05, 5.51, 16.68], [-12.04, 6.58, 16.68], [-12.7, 9.61, 17.87], [0.61, 2.49, 17.87], [-12.09, 12.1, 19.06], [-13.79, 9.07, 19.06], [-13.09, 7.53, 19.06], [0.99, 4.57, 19.06], [0.61, 2.49, 20.24], [-12.7, 9.61, 20.24], [-12.04, 6.58, 21.44], [-0.05, 5.51, 21.44], [-11.43, 9.05, 22.48], [1.04, 6.03, 22.59], [1.76, 4.51, 22.63], [-13.86, 7.56, 22.68], [-0.02, 5.45, 23.82], [-12.06, 6.58, 23.84], [-12.98, 9.37, 25.06], [0.39, 2.28, 25.42], [-12.23, 11.84, 26.02], [-13.89, 8.89, 26.41], [-13.21, 7.33, 26.46], [0.84, 4.39, 26.49], [0.68, 2.36, 27.83], [-12.68, 9.48, 27.39], [-1.31, 0.62, 7.11], [-4.74, 5.42, 7.12], [-0.66, 3.02, 8.39], [-3.68, 6.05, 8.24], [-2.9, 4.52, 8.27], [-3.15, 1.52, 8.27], [-4.73, 5.48, 9.48], [-1.31, 0.57, 9.48], [-1.94, 3.56, 10.74], [-4.11, 2.49, 10.74], [-1.32, 6.05, 11.88], [-3.02, 3.02, 11.93], [-2.32, 1.49, 11.92], [-3.72, 4.56, 11.92], [-4.11, 2.49, 13.11], [-1.94, 3.56, 13.11], [-1.27, 0.54, 14.3], [-4.77, 5.51, 14.3], [-0.66, 3.02, 15.49], [-3.69, 6.05, 15.49], [-2.98, 4.51, 15.49], [-3.07, 1.54, 15.49], [-4.77, 5.51, 16.68], [-1.27, 0.54, 16.68], [-1.94, 3.56, 17.87], [-4.11, 2.49, 17.87], [-1.32, 6.05, 19.06], [-3.02, 3.02, 19.06], [-2.32, 1.48, 19.06], [-3.73, 4.57, 19.06], [-4.11, 2.49, 20.24], [-1.94, 3.56, 20.24], [-1.27, 0.54, 21.44], [-4.77, 5.51, 21.44], [-0.66, 3.01, 22.5], [-3.69, 6.06, 22.59], [-2.96, 4.54, 22.66], [-3.08, 1.51, 22.67], [-4.75, 5.51, 23.82], [-1.29, 0.53, 23.81], [-1.95, 3.55, 25.06], [-4.1, 2.49, 25.07], [-1.32, 6.04, 25.97], [-3.02, 3.02, 26.24], [-2.32, 1.47, 26.28], [-3.72, 4.57, 26.29], [-4.12, 2.47, 27.44], [-1.91, 3.56, 27.43], [-2.19, 7.81, 40.89], [-3.9, 4.79, 40.74], [-3.02, 2.98, 38.08], [-6.47, 3.58, 38.16], [-2.19, 7.82, 35.35], [-3.89, 4.79, 35.35], [-3.01, 2.98, 32.56], [-6.45, 3.5, 32.45], [-1.95, 8.07, 29.54], [-3.89, 5.26, 29.92], [-7.33, 5.39, 40.89], [-5.64, 8.42, 40.74], [-4.76, 6.6, 38.08], [-8.21, 7.21, 38.16], [-7.33, 5.4, 35.35], [-5.63, 8.42, 35.35], [-4.75, 6.54, 32.71], [-8.26, 7.12, 32.48], [-7.54, 5.12, 29.79], [-5.7, 8.02, 30.15], [-14.21, 6.6, 40.89], [-12.51, 9.63, 40.74], [-11.64, 7.81, 38.08], [0.41, 2.37, 38.16], [-14.21, 6.61, 35.35], [-12.51, 9.63, 35.35], [-11.6, 7.88, 32.66], [0.4, 2.45, 32.44], [-14.0, 6.88, 29.78], [-12.41, 9.99, 30.18], [-9.07, 9.02, 40.89], [-10.77, 6.0, 40.74], [-9.9, 4.18, 38.08], [-9.94, 10.84, 38.16], [-9.07, 9.03, 35.35], [-10.77, 6.0, 35.35], [-9.94, 4.11, 32.66], [-9.88, 10.94, 32.48], [-9.05, 9.03, 29.69], [-10.76, 6.02, 30.08], [-0.46, 4.18, 40.89], [-2.16, 1.16, 40.74], [2.11, 5.39, 38.08], [-1.33, 6.0, 38.16], [-0.45, 4.19, 35.35], [-2.15, 1.16, 35.35], [2.09, 5.45, 32.7], [-1.32, 6.02, 32.3], [-0.66, 3.97, 29.54], [1.28, 6.78, 29.92]], "relaxed_positions_A": [[-7.36, 6.67, 7.11], [-10.78, 11.47, 7.12], [-6.71, 9.07, 8.39], [-13.13, 6.05, 8.24], [-8.94, 10.57, 8.27], [-9.19, 7.57, 8.27], [-10.78, 11.53, 9.48], [-7.35, 6.62, 9.48], [-7.99, 9.61, 10.74], [-10.15, 8.54, 10.74], [-10.77, 6.05, 11.88], [-9.07, 9.07, 11.93], [-8.37, 7.54, 11.92], [-9.77, 10.61, 11.92], [-10.16, 8.54, 13.11], [-7.98, 9.61, 13.11], [-7.32, 6.58, 14.3], [-10.82, 11.56, 14.3], [-6.71, 9.07, 15.49], [-13.13, 6.05, 15.49], [-9.03, 10.56, 15.49], [-9.11, 7.59, 15.49], [-10.82, 11.56, 16.68], [-7.32, 6.58, 16.68], [-7.98, 9.61, 17.87], [-10.16, 8.54, 17.87], [-10.77, 6.05, 19.06], [-9.07, 9.07, 19.06], [-8.36, 7.53, 19.06], [-9.78, 10.62, 19.06], [-10.16, 8.54, 20.24], [-7.98, 9.61, 20.24], [-7.32, 6.58, 21.44], [-10.82, 11.56, 21.44], [-6.7, 9.1, 22.63], [-13.13, 6.03, 22.63], [-9.03, 10.54, 22.61], [-9.11, 7.61, 22.61], [-10.82, 11.53, 23.81], [-7.31, 6.62, 23.81], [-7.99, 9.64, 25.0], [-10.16, 8.52, 25.01], [-10.77, 6.05, 26.3], [-9.07, 9.07, 26.18], [-8.31, 7.55, 26.19], [-9.83, 10.59, 26.19], [-10.11, 8.51, 27.38], [-8.02, 9.63, 27.38], [-2.64, 6.67, 7.11], [-9.46, 5.42, 7.12], [-5.38, 3.02, 8.39], [-8.41, 6.05, 8.24], [-7.62, 4.52, 8.27], [-4.47, 7.57, 8.27], [-9.45, 5.48, 9.48], [-2.63, 6.62, 9.48], [-6.66, 3.56, 10.74], [-5.43, 8.54, 10.74], [-6.05, 6.05, 11.88], [-4.35, 9.07, 11.93], [-3.64, 7.54, 11.92], [-8.45, 4.56, 11.92], [-5.43, 8.54, 13.11], [-6.66, 3.56, 13.11], [-2.6, 6.58, 14.3], [-9.49, 5.51, 14.3], [-5.38, 3.02, 15.49], [-8.41, 6.05, 15.49], [-7.7, 4.51, 15.49], [-4.39, 7.59, 15.49], [-9.49, 5.51, 16.68], [-2.6, 6.58, 16.68], [-6.66, 3.56, 17.87], [-5.43, 8.54, 17.87], [-6.05, 6.05, 19.06], [-4.35, 9.07, 19.06], [-3.64, 7.53, 19.06], [-8.45, 4.57, 19.06], [-5.43, 8.54, 20.24], [-6.66, 3.56, 20.24], [-2.6, 6.58, 21.44], [-9.49, 5.51, 21.44], [-5.39, 3.06, 22.65], [-8.41, 6.07, 22.63], [-7.69, 4.53, 22.63], [-4.39, 7.6, 22.6], [-9.49, 5.54, 23.81], [-2.6, 6.62, 23.8], [-6.46, 3.77, 25.2], [-5.18, 8.72, 24.93], [-5.89, 6.25, 26.23], [-7.65, 3.22, 26.26], [-3.49, 7.74, 26.32], [-8.36, 4.76, 26.22], [-5.46, 8.71, 27.25], [-6.72, 3.77, 27.6], [-12.08, 6.67, 7.11], [-0.02, 5.42, 7.12], [-11.43, 9.07, 8.39], [1.04, 6.05, 8.24], [1.83, 4.52, 8.27], [-13.92, 7.57, 8.27], [-0.01, 5.48, 9.48], [-12.08, 6.62, 9.48], [-12.71, 9.61, 10.74], [0.62, 2.49, 10.74], [-12.09, 12.1, 11.88], [-13.79, 9.07, 11.93], [-13.09, 7.54, 11.92], [1.0, 4.56, 11.92], [0.61, 2.49, 13.11], [-12.7, 9.61, 13.11], [-12.04, 6.58, 14.3], [-0.05, 5.51, 14.3], [-11.43, 9.07, 15.49], [1.04, 6.05, 15.49], [1.74, 4.51, 15.49], [-13.84, 7.59, 15.49], [-0.05, 5.51, 16.68], [-12.04, 6.58, 16.68], [-12.7, 9.61, 17.87], [0.61, 2.49, 17.87], [-12.09, 12.1, 19.06], [-13.79, 9.07, 19.06], [-13.09, 7.53, 19.06], [0.99, 4.57, 19.06], [0.61, 2.49, 20.24], [-12.7, 9.61, 20.24], [-12.04, 6.58, 21.44], [-0.05, 5.51, 21.44], [-11.44, 9.05, 22.63], [1.04, 6.04, 22.61], [1.74, 4.5, 22.6], [-13.85, 7.57, 22.63], [-0.04, 5.47, 23.8], [-12.05, 6.56, 23.82], [-12.98, 9.42, 24.93], [0.42, 2.27, 25.2], [-12.25, 11.9, 26.22], [-13.88, 8.88, 26.27], [-13.18, 7.33, 26.21], [0.84, 4.36, 26.32], [0.68, 2.28, 27.61], [-12.68, 9.45, 27.25], [-1.31, 0.62, 7.11], [-4.74, 5.42, 7.12], [-0.66, 3.02, 8.39], [-3.68, 6.05, 8.24], [-2.9, 4.52, 8.27], [-3.15, 1.52, 8.27], [-4.73, 5.48, 9.48], [-1.31, 0.57, 9.48], [-1.94, 3.56, 10.74], [-4.11, 2.49, 10.74], [-1.32, 6.05, 11.88], [-3.02, 3.02, 11.93], [-2.32, 1.49, 11.92], [-3.72, 4.56, 11.92], [-4.11, 2.49, 13.11], [-1.94, 3.56, 13.11], [-1.27, 0.54, 14.3], [-4.77, 5.51, 14.3], [-0.66, 3.02, 15.49], [-3.69, 6.05, 15.49], [-2.98, 4.51, 15.49], [-3.07, 1.54, 15.49], [-4.77, 5.51, 16.68], [-1.27, 0.54, 16.68], [-1.94, 3.56, 17.87], [-4.11, 2.49, 17.87], [-1.32, 6.05, 19.06], [-3.02, 3.02, 19.06], [-2.32, 1.48, 19.06], [-3.73, 4.57, 19.06], [-4.11, 2.49, 20.24], [-1.94, 3.56, 20.24], [-1.27, 0.54, 21.44], [-4.77, 5.51, 21.44], [-0.65, 2.99, 22.65], [-3.69, 6.07, 22.61], [-2.97, 4.53, 22.66], [-3.07, 1.52, 22.66], [-4.77, 5.55, 23.81], [-1.27, 0.49, 23.8], [-1.95, 3.56, 24.98], [-4.11, 2.49, 24.99], [-1.33, 6.04, 26.1], [-3.02, 3.02, 26.19], [-2.32, 1.47, 26.18], [-3.73, 4.57, 26.18], [-4.14, 2.49, 27.35], [-1.9, 3.54, 27.34], [-2.18, 7.83, 40.81], [-3.89, 4.8, 40.66], [-3.01, 2.99, 38.0], [-6.45, 3.6, 38.08], [-2.18, 7.83, 35.27], [-3.88, 4.81, 35.27], [-3.01, 3.0, 32.56], [-6.43, 3.53, 32.51], [-1.88, 8.05, 29.64], [-3.89, 5.28, 29.75], [-7.32, 5.41, 40.81], [-5.62, 8.43, 40.66], [-4.75, 6.62, 38.0], [-8.19, 7.23, 38.08], [-7.32, 5.41, 35.27], [-5.62, 8.44, 35.27], [-4.7, 6.55, 32.6], [-8.26, 7.14, 32.48], [-7.52, 5.14, 29.87], [-5.74, 8.08, 30.08], [-14.2, 6.62, 40.81], [-12.5, 9.64, 40.66], [-11.63, 7.83, 38.0], [0.42, 2.39, 38.08], [-14.19, 6.62, 35.27], [-12.5, 9.65, 35.27], [-11.57, 7.89, 32.61], [0.41, 2.46, 32.51], [-14.0, 6.89, 29.88], [-12.38, 9.97, 30.09], [-9.06, 9.04, 40.81], [-10.76, 6.01, 40.66], [-9.89, 4.2, 38.0], [-9.93, 10.85, 38.08], [-9.06, 9.04, 35.27], [-10.76, 6.02, 35.27], [-9.94, 4.14, 32.6], [-9.86, 10.93, 32.48], [-9.05, 9.04, 29.69], [-10.76, 6.03, 29.97], [-0.44, 4.2, 40.81], [-2.15, 1.17, 40.66], [2.13, 5.41, 38.0], [-1.32, 6.02, 38.08], [-0.44, 4.2, 35.27], [-2.14, 1.18, 35.27], [2.08, 5.48, 32.6], [-1.31, 6.02, 32.39], [-0.73, 3.99, 29.62], [1.29, 6.76, 29.74]], "largest_force_eV_per_A": 0.197}, "run_times": ["structure search with the learned potential PET-MAD and D3 (242 atoms): 1,367 s on 16 vCPUs (AMD EPYC).", "r²SCAN+rVV10 potentials and edges of a bulk crystal in our DFT code (8 atoms): 7 s on 16 vCPUs (Intel Xeon).", "HSE06 band edges of a bulk crystal in our DFT code (8 atoms): 8 s on 16 vCPUs (AMD EPYC).", "r²SCAN+rVV10 relaxation of a slab in our DFT code, 3 runs (50 to 242 atoms): 34 to 2,003 s each on 16 vCPUs (AMD EPYC).", "r²SCAN+rVV10 single point of a slab in our DFT code (242 atoms): 311 s on 60 vCPUs (Intel Xeon).", "r²SCAN+rVV10 single point of a slab in our DFT code, 2 runs (50 to 192 atoms): 57 to 266 s each on 16 vCPUs (AMD EPYC)."]}